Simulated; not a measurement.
{"film": "amorphous In–Ga oxide (In:Ga = 3:1)", "defect": "one added O", "method": "Plane-wave PAW DFT in our DFT code, at the one k-point (¼, ¼, ¼) and at the film's own fixed lattice. r²SCAN found the structures, with the middle of a smooth cutoff at 330 eV in the searches and then at 540 eV. HSE06, DD-PBE0 and HISS are single points at those structures, at 510 eV. DD-PBE0 has 1/ε∞ = 0.255 of exact exchange, by the film's calculated ε∞, and HISS is a double range-separated hybrid. An even number of electrons was relaxed without spin, and then tested for a lower magnetic state in r²SCAN, but in the hybrids only at a peroxide's saddles with a narrow gap. \"HSE06, relaxed\" is no single point, but has each structure converged again in HSE06. At each charge DFT relaxed starting structures about the site. Where a first round of those gave a form of the wanted sort, with an even number of electrons, a learned potential proposed more. The lowest form of that sort was taken, which needn't be the lowest in the cell. Where hops were searched, it then settled, step by step, into any lower minimum that it reaches with its charge kept, either over less than 0.2 eV or, if that minimum is no hop away, by a way no higher than its lowest hop. The film wasn't annealed about it. At −2 the added O is an oxide ion like the rest, and is taken to be the one that is left over when all O are matched to the perfect film's sites by the least movement. At 0 two O are bonded, as a peroxide. The first starts lay within about 3.5 Å of the chosen O, and were followed wherever they relaxed to. The charge −1, which has one hole within 4.2 Å of the added O, was searched from their forms. A single hole counts as trapped if two atoms have at least 0.45 of its spin in r²SCAN, by Hirshfeld's moments. r²SCAN tends to spread a hole, and to distort the film too little about it. It may find none where a hybrid would, and the hybrids' single points may bind one too weakly. That, or a missed form, would make the correlation energy U too low. So a hole was also relaxed in HSE06 directly, with the metals pushed back from one O near the defect, and the spin set there. It began from r²SCAN's lowest minimum, or from the form with no hole, and r²SCAN's starts may include its result. In \"HSE06, relaxed\", levels and comparisons between sites take the lower of the two forms, unless that hole went over 4.2 Å away. Where it's over 0.1 eV the lower, those comparisons leave out the other methods' values that involve this charge, as a film's means always do. They leave out those values in every method where HSE06's hole didn't stay at the defect, and r²SCAN's lies over 0.2 eV above one that spread or went elsewhere. A hop moves the defect by over 1.5 Å, or changes which anions are bonded to each other. It keeps its charge all the way, and in r²SCAN has a barrier back of at least 0.15 eV. Ways on which the charge leaves for a band weren't aimed at, and don't count. An oxide ion often moves by pushing on the next, so any O within 3 Å of it may make that move. But where the spare's own place moves no more than 1.5 Å, it's called a rearrangement, and isn't ranked among the ion's hops. A peroxide's paths were searched without spin, so a lower one on which its two holes part would be missed. A hop's barrier is r²SCAN's highest saddle over the start, with no zero-point energy or correction for images. Where it has several, those within 0.1 eV of that one were tested too, and some lower ones, as where its prefactor is large. So was every saddle at which a peroxide's bond is over 1.6 Å long, or shared with a third O, as the hybrids raise those. Its rate adds the waiting time over any of them that lengthens the wait by a quarter or more in some method. An untested one may still be the slowest. A rate is along that one way, and counts no time in any minimum but the start. A hop's end may fall further. A single hop may be undone, so these aren't the activation energies of diffusion. Rates are from harmonic transition-state theory with quantum modes and no thermal expansion, times Skodje and Truhlar's tunnelling factor for a parabolic barrier. A prefactor is one saddle's rate divided by exp(−barrier/kT), so it includes the zero-point energy, which the barrier leaves out. Every method's rate has r²SCAN's prefactor, in which any other mode within 15 cm⁻¹ of zero counts as 15. A hop is a site's lowest of its sort in r²SCAN, even where the defect would sooner ionise. A site has no value where none of that sort was converged, and may have none where its search suggests a lower one, so those that have one needn't be typical. Nor has it one in a method in which the hop is shallow, with a filled level at its start or a counted saddle over the conduction edge or within 0.3 eV of it. Of a site's hops that end with the same sort of bonds among anions, only the lowest counts, and none does where a lower way was left unjoined. Two sites that lead to one form and hop count once. Each quantity is over the sites that have it in all the methods shown, if there are at least four, and a method that lacks over a fifth of its sites isn't shown. Any groups are by the metals about the defect's anion at the start.", "film's_making": "The film is modelled by 8 cubic, periodic and stoichiometric cells of 180 atoms, with no surface and no hydrogen of their own. A learned potential cooled each from a melt, at 10 K/ps from 1,900 to 700 K, at no pressure. r²SCAN relaxed the cells to zero pressure, though a cube keeps a shear stress of about 1 GPa, and aged them: it put a vacancy (neutral, and +2) or a proton at each O, or a hydride beside each metal atom, relaxed, undid that and relaxed again, and kept any form that was over 0.04 eV lower with no O–O or metal–metal bond. A wider search can still find lower ones. A sputtered or ALD film isn't made so, and its structure may differ.", "known_errors": {"hops": "At 14 sites of seven such defects in two compositions, r²SCAN's search was repeated with about twice the starts and paths. Two, of F and Cl in an O's place, found lower starts and hadn't ended. Of the others' 14 lowest barriers, eight stayed within 0.05 eV, and six fell, by 3 to 23%, so a lower hop is often missed. Converged again in cells four times as large, in r²SCAN at the lower cutoff, 13 barriers moved by 0.06 eV (root mean square; 4% of their mean), and one of them by about 20%. Another, which moves 26 atoms, didn't converge there. At the same structures, 94 r²SCAN barriers, none of them O₂'s, differed in VASP by 0.05 eV (root mean square; 4% of their mean), and the oxide ion's by 9%. Against the RPA at the same structures, 131 barriers of F, Cl, N₂ and the oxide ion differed by 8% in r²SCAN, 4% in HSE06, 5% in DD-PBE0 and 14% in HISS (root mean squares, over their mean of 1.3 eV). But 31 of a peroxide were on average 5% under the RPA's in r²SCAN, and 28% over it in HSE06, 33% in DD-PBE0 and 55% in HISS. These defects' prefactors weren't tested, and nor was the harmonic approximation."}, "lab_check": {"hops": "We know of no measured barrier or rate that is surely this defect's, so these values are unchecked."}, "density_g/cm³": 6.51, "sites": "16 in 8 cells, each an O that was chosen at random, apart from its cell's others", "of_which_are_in_a_lower_form_of_their_cell,_to_which_the_defect_led,_and_needn't_be_typical": 3, "sites_at_which_a_hop_was_found,_by_charge": {"−2": 16, "0": 16}, "the barrier of the lowest hop found at charge −2 (the spare oxide ion moves on), in eV": {"sites": 12, "mean": {"r²SCAN": 0.81, "HSE06": 0.87, "DD-PBE0": 0.87, "HISS": 0.96, "HSE06, relaxed": 0.87}, "standard_deviation": {"r²SCAN": 0.34, "HSE06": 0.35, "DD-PBE0": 0.35, "HISS": 0.39, "HSE06, relaxed": 0.35}, "least": {"r²SCAN": 0.24, "HSE06": 0.32, "DD-PBE0": 0.32, "HISS": 0.43, "HSE06, relaxed": 0.31}, "most": {"r²SCAN": 1.26, "HSE06": 1.4, "DD-PBE0": 1.41, "HISS": 1.64, "HSE06, relaxed": 1.41}, "HSE06's_mean_by_the_metals": {"In3Ga": "0.76 at 3 sites", "In4": "1.00 at 3 sites"}, "note": "At 6 of them, in some method and with electrons at the conduction edge, the defect may sooner change its charge."}, "log10 of the rate per second of the lowest hop found at charge −2 (the spare oxide ion moves on), at 100 °C": {"sites": 12, "mean": {"r²SCAN": 2.3, "HSE06": 1.6, "DD-PBE0": 1.5, "HISS": 0.4, "HSE06, relaxed": 1.6}, "standard_deviation": {"r²SCAN": 4.9, "HSE06": 4.7, "DD-PBE0": 4.8, "HISS": 5.0, "HSE06, relaxed": 4.8}}, "log10 of the rate per second of the lowest hop found at charge −2 (the spare oxide ion moves on), at 250 °C": {"sites": 12, "mean": {"r²SCAN": 5.4, "HSE06": 4.9, "DD-PBE0": 4.9, "HISS": 4.0, "HSE06, relaxed": 4.9}, "standard_deviation": {"r²SCAN": 3.6, "HSE06": 3.4, "DD-PBE0": 3.4, "HISS": 3.6, "HSE06, relaxed": 3.4}}, "log10 of the rate per second of the lowest hop found at charge −2 (the spare oxide ion moves on), at 400 °C": {"sites": 12, "mean": {"r²SCAN": 7.2, "HSE06": 6.8, "DD-PBE0": 6.7, "HISS": 6.1, "HSE06, relaxed": 6.8}, "standard_deviation": {"r²SCAN": 2.8, "HSE06": 2.7, "DD-PBE0": 2.7, "HISS": 2.8, "HSE06, relaxed": 2.7}}, "the barrier of the lowest hop found at charge 0 (the O–O bond passes to another pair of O), in eV": {"sites": 16, "mean": {"r²SCAN": 1.04, "HSE06": 1.45, "DD-PBE0": 1.48, "HISS": 1.81, "HSE06, relaxed": 1.46}, "standard_deviation": {"r²SCAN": 0.15, "HSE06": 0.15, "DD-PBE0": 0.15, "HISS": 0.19, "HSE06, relaxed": 0.14}, "least": {"r²SCAN": 0.81, "HSE06": 1.21, "DD-PBE0": 1.23, "HISS": 1.4, "HSE06, relaxed": 1.22}, "most": {"r²SCAN": 1.33, "HSE06": 1.7, "DD-PBE0": 1.73, "HISS": 2.06, "HSE06, relaxed": 1.71}, "note": "At 16 of them, in some method and with electrons at the conduction edge, the defect may sooner change its charge."}, "log10 of the rate per second of the lowest hop found at charge 0 (the O–O bond passes to another pair of O), at 100 °C": {"sites": 16, "mean": {"r²SCAN": -0.4, "HSE06": -5.9, "DD-PBE0": -6.3, "HISS": -10.7, "HSE06, relaxed": -6.0}, "standard_deviation": {"r²SCAN": 2.2, "HSE06": 1.9, "DD-PBE0": 2.0, "HISS": 2.4, "HSE06, relaxed": 1.9}}, "log10 of the rate per second of the lowest hop found at charge 0 (the O–O bond passes to another pair of O), at 250 °C": {"sites": 16, "mean": {"r²SCAN": 3.6, "HSE06": -0.4, "DD-PBE0": -0.6, "HISS": -3.8, "HSE06, relaxed": -0.4}, "standard_deviation": {"r²SCAN": 1.6, "HSE06": 1.4, "DD-PBE0": 1.4, "HISS": 1.7, "HSE06, relaxed": 1.3}}, "log10 of the rate per second of the lowest hop found at charge 0 (the O–O bond passes to another pair of O), at 400 °C": {"sites": 16, "mean": {"r²SCAN": 5.8, "HSE06": 2.7, "DD-PBE0": 2.5, "HISS": 0.0, "HSE06, relaxed": 2.6}, "standard_deviation": {"r²SCAN": 1.2, "HSE06": 1.1, "DD-PBE0": 1.1, "HISS": 1.3, "HSE06, relaxed": 1.1}}}